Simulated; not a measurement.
{"film": "amorphous In–Zn oxide (In:Zn = 1:5)", "defect": "one F in place of an O", "series": "F atoms in place of O in amorphous In–Zn oxide (In:Zn = 1:5), from site to site", "method": "Plane-wave PAW DFT in our DFT code, at the one k-point (¼, ¼, ¼) and at the film's own fixed lattice. r²SCAN found the structures, with the middle of a smooth cutoff at 330 eV in the searches and then at 540 eV. HSE06, DD-PBE0 and HISS are single points at those structures, at 510 eV. DD-PBE0 has 1/ε∞ = 0.253 of exact exchange, by the film's calculated ε∞, and HISS is a double range-separated hybrid. An even number of electrons was relaxed without spin, and then tested for a lower magnetic state in r²SCAN, but not in the hybrids. \"HSE06, relaxed\" is no single point, but has each structure converged again in HSE06. At each charge DFT relaxed starting structures about the site. Where a first round of those gave a form of the wanted sort, with an even number of electrons, a learned potential proposed more. The lowest form of that sort was taken, which needn't be the lowest in the cell. Where hops were searched, it then settled, step by step, into any lower minimum that it reaches with its charge kept, either over less than 0.2 eV or, if that minimum is no hop away, by a way no higher than its lowest hop. The film wasn't annealed about it. At +1 it's the ion F⁻ at the chosen O's site, or within 2.5 Å of it. At −1, r²SCAN searched for a form that traps two further electrons on metals, of which one lies within 4.2 Å of that site or of the ion. Where there is none, or the level (+1/−1) lies over the conduction edge, it's a shallow donor as far as this search shows, and any such trap is at most metastable. Its starts had the ion at or beside its site, so that form and level are for an ion that has had no time to diffuse away. Parting into a neutral vacancy and a distant ion is often lower, and is estimated apart, where both were calculated. That adds the vacancy's formation energy to that of the added ion that is its cell's lowest in r²SCAN, with no interaction or barrier. Charge 0 wasn't searched, since all three traps of one electron that we tested gave it to the band in a larger cell. A hop moves the defect by over 1.5 Å, or changes which anions are bonded to each other. It keeps its charge all the way, and in r²SCAN has a barrier back of at least 0.15 eV. Ways on which the charge leaves for a band weren't aimed at, and don't count. A move of under 2.5 Å counts only if the ion both loses a metal and gains one. Changing places with an O was hardly searched. A hop may only cross the void that it's in, and leaving that can take several times as much, so the lowest doesn't show how mobile it is. Its hops were aimed at places between the film's atoms. Most leave its own site vacant, though an O may move in. Those by way of a second vacancy, which may be far lower, weren't searched. A hop's barrier is r²SCAN's highest saddle over the start, with no zero-point energy or correction for images. Where it has several, those within 0.1 eV of that one were tested too, and some lower ones, as where its prefactor is large. Its rate adds the waiting time over any of them that lengthens the wait by a quarter or more in some method. An untested one may still be the slowest. A rate is along that one way, and counts no time in any minimum but the start. A hop's end may fall further. A single hop may be undone, so these aren't the activation energies of diffusion. Climbing-image nudged elastic bands (NEBs) ran towards the likeliest neighbouring minima. A saddle was sought at each hump, and any that converged was relaxed down both sides, until saddles, or NEBs with no hump, joined the two ends, or a few rounds had run. The lowest hops found are given, with each sort of end in turn. Rates are from harmonic transition-state theory with quantum modes and no thermal expansion, times Skodje and Truhlar's tunnelling factor for a parabolic barrier. A prefactor is one saddle's rate divided by exp(−barrier/kT), so it includes the zero-point energy, which the barrier leaves out. Every method's rate has r²SCAN's prefactor, in which any other mode within 15 cm⁻¹ of zero counts as 15. The modes are the whole cell's, at the lower cutoff. Structures and charges are r²SCAN's. A way that was still unjoined after a few rounds of NEBs was dropped, unless those put it under every joined hop, in which case more were run. In, Ga and Zn count as bonded to O, F or N within 2.65, 2.35 and 2.5 Å, and to Cl within 0.35 more. Two anions are bonded within 2.1 Å, or 2.3 with Cl. A metal's count of O leaves out an added O₂. Its bond to O is broken or made if it passes that length by 0.15 Å on both sides.", "film's_making": "The film is modelled by 6 cubic, periodic and stoichiometric cells of 150 atoms, with no surface and no hydrogen of their own. A learned potential cooled each from a melt, at 30 K/ps from 1,900 to 700 K, at no pressure. Most compositions were cooled more slowly, but those like this one then tend to crystallise. 2 more of this film's cells were dropped for beginning to crystallise. r²SCAN relaxed the cells to zero pressure, though a cube keeps a shear stress of about 1 GPa, and aged them: it put a vacancy (neutral, and +2) or a proton at each O, or a hydride beside each metal atom, relaxed, undid that and relaxed again, and kept any form that was over 0.04 eV lower with no O–O or metal–metal bond. A wider search can still find lower ones. A sputtered or ALD film isn't made so, and its structure may differ.", "known_errors": "At 14 sites of seven such defects in two compositions, r²SCAN's search was repeated with about twice the starts and paths. Two, of F and Cl in an O's place, found lower starts and hadn't ended. Of the others' 14 lowest barriers, eight stayed within 0.05 eV, and six fell, by 3 to 23%, so a lower hop is often missed. Converged again in cells four times as large, in r²SCAN at the lower cutoff, 13 barriers moved by 0.06 eV (root mean square; 4% of their mean), and one of them by about 20%. Another, which moves 26 atoms, didn't converge there. At the same structures, 94 r²SCAN barriers, none of them O₂'s, differed in VASP by 0.05 eV (root mean square; 4% of their mean), and the oxide ion's by 9%. Against the RPA at the same structures, 131 barriers of F, Cl, N₂ and the oxide ion differed by 8% in r²SCAN, 4% in HSE06, 5% in DD-PBE0 and 14% in HISS (root mean squares, over their mean of 1.3 eV). These defects' prefactors weren't tested, and nor was the harmonic approximation.", "lab_check": "We know of no measured barrier or rate that is surely this defect's, so these values are unchecked.", "cell": {"atoms": "In12 Zn60 O78", "side_Å": 12.18, "film's_density_g/cm³": 5.92}, "site": "cell 5, site 98 (Zn4), an O that was chosen at random, apart from its cell's others, though its defect then led to a lower form of the cell", "charges": [{"charge": "+1", "start": {"it_is": "a fluoride ion", "its_anions": [{"atom": "F", "its_metals_(and_how_many_O_each_has)": "Zn at 1.96 Å (3 O), Zn at 2.12 Å (3 O), Zn at 2.14 Å (3 O), Zn at 2.26 Å (4 O)", "Bader_charge_e": -0.8}]}, "search": "18 relaxations at neighbouring places, 11 NEBs and 12 saddles, some of which may be the same", "hops": [{"hop": "F changes places with an O", "its_move_Å": 2.94, "its_metals": {"kept": "Zn2", "lost": "Zn2", "gained": "InZn"}, "from_its_site_at_the_start_and_the_end_Å": [0.4, 2.8], "an_O_ends_within_1_Å_of_where_it_was": true, "saddles_on_the_way": 4, "film's_change": {"furthest_move": "F by 2.94 Å", "move_over_0.5_Å": "1 F, 3 O and 1 Zn", "bonds_broken": "1 In–O and 4 Zn–O", "bonds_made": "4 Zn–O"}, "saddle": {"its_unstable_mode_moves_most": "F", "its_anions": [{"atom": "F", "its_metals_(and_how_many_O_each_has)": "Zn at 1.97 Å (3 O), Zn at 2.06 Å (4 O), Zn at 2.07 Å (3 O), Zn at 2.26 Å (4 O)", "Bader_charge_e": -0.79}], "atoms_within_3.5_Å_of_the_moving_F_xyz": "F 0.00 0.00 0.00; Zn 1.24 0.52 1.44; Zn -1.36 -1.41 -0.64; Zn 1.26 0.14 -1.64; Zn -1.27 1.27 -1.37; O -0.57 0.38 2.33; O -0.37 -0.58 -2.33; O 2.37 0.80 -0.21; O -2.55 0.14 -0.35; O -0.65 -2.82 0.68; Zn -2.47 0.65 1.59; Zn 1.22 -2.95 0.98", "imaginary_wavenumber_cm⁻¹": 145}, "end": {"it_is": "a fluoride ion", "its_anions": [{"atom": "F", "its_metals_(and_how_many_O_each_has)": "Zn at 2.11 Å (3 O), Zn at 2.31 Å (3 O), Zn at 2.33 Å (4 O), In at 2.40 Å (5 O)", "Bader_charge_e": -0.82}]}, "end_over_the_start_eV": {"r²SCAN": -0.23, "HSE06": -0.24, "DD-PBE0": -0.24, "HISS": -0.23, "HSE06, relaxed": -0.24}, "barrier_eV": {"r²SCAN": 1.95, "HSE06": 2.04, "DD-PBE0": 2.04, "HISS": 2.13, "HSE06, relaxed": 2.04}, "barrier's_range_across_methods": {"eV": 0.18, "percent_of_their_mean": 9}, "zero-point_change_eV": 0.0, "rates": {"100 °C": {"prefactor_THz": 4.9, "log10_of_the_rate_per_second": {"r²SCAN": -13.7, "HSE06": -14.9, "DD-PBE0": -14.9, "HISS": -16.1, "HSE06, relaxed": -14.9}, "range_in_decades": 2.5}, "250 °C": {"prefactor_THz": 5.1, "log10_of_the_rate_per_second": {"r²SCAN": -6.1, "HSE06": -7.0, "DD-PBE0": -7.0, "HISS": -7.8, "HSE06, relaxed": -7.0}, "range_in_decades": 1.8}, "400 °C": {"prefactor_THz": 5.2, "log10_of_the_rate_per_second": {"r²SCAN": -1.9, "HSE06": -2.6, "DD-PBE0": -2.6, "HISS": -3.3, "HSE06, relaxed": -2.6}, "range_in_decades": 1.4}}}], "barriers_of_the_other_hops_that_were_found,_in_r²SCAN_at_the_lower_cutoff_eV": [2.1, 2.19, 2.24], "notes": ["r²SCAN's search also met a minimum 0.23 eV under the start, with the defect 2.9 Å away and 5 of the atoms moved by over 0.5 Å."]}], "note_on_the_runs": "A run of rough relaxations has up to four, with the time of all and the steps of the longest.", "run_times": ["rough r²SCAN relaxations of a search, in our DFT code, 5 runs (150 atoms): 278 to 636 s each on 4 vCPUs (AMD EPYC, AMD EPYC 9755).", "rough r²SCAN bands, with their saddles and descents, in our DFT code, 11 runs (150 atoms): 296 to 3,050 s each on 4 vCPUs (AMD EPYC, Intel Xeon).", "r²SCAN saddle search and single point, in our DFT code (150 atoms): 150 s on 8 vCPUs (AMD EPYC).", "single points in HSE06, DD-PBE0, HISS, with the search for lower states, in our DFT code, 2 runs (150 atoms): 35 s each on one H100.", "HSE06 saddle search and single point, in our DFT code (150 atoms): 26 s on one H100.", "r²SCAN relaxation and single point, in our DFT code (150 atoms): 140 s on 8 vCPUs (AMD EPYC).", "HSE06 relaxation and single point, in our DFT code (150 atoms): 20 s on one H100.", "the whole cell's rough r²SCAN force constants, by finite differences, in our DFT code, 2 runs (150 atoms): 150 to 170 s each on one H100."]}